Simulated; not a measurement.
{"formula": "GdSb5O12", "space_group": "R-3m", "property": "effective masses", "method": {"name": "r²SCAN without spin–orbit coupling or phonons, as the bare bands' conductivity masses, averaged over each edge's carriers at 300 K", "program": "The DFT code and BoltzTraP2 26.3.1"}, "notes": ["A carrier's mass is the harmonic mean over directions.", "The distance to the next band is the least at one k-point, among the states within 0.1 eV of the edge.", "A density-of-states mass is that of one band with both spins which would hold as many carriers.", "Spin–orbit coupling on its heavy atoms can change the masses markedly.", "The moments are held in their order, which a real crystal may have lost at 300 K. Another order, even of nearly the same energy, can halve or double a heavy mass.", "Coordinates of k are in the reciprocal axes of the conventional cell.", "The remaining notes are on the crystal's structure and ground state.", "The gap in r²SCAN is typically 20 to 30% too narrow, by our tests.", "With spin–orbit coupling a gap in r²SCAN is usually too narrow, so it needn't be nearer the real one than the gap without.", "r²SCAN can choose the wrong magnetic order, or give one to a crystal that really has none."], "caution": "Some of these results are doubtful; see the notes after them.", "values": {"electron_mass_mₑ": 15, "electron_masses_by_direction_mₑ": {"in the ab plane": 18, "along c": 11}, "electron_density_of_states_mass_mₑ": 13, "effective_density_of_conduction_states_at_300_K_per_cm3": 1.2e+21, "conduction_bottom_at": "near k = (0.15, 0.3, 0.04)", "distance_to_the_next_conduction_band_of_its_spin_eV": 0.0, "distance_to_the_conduction_bottom_of_the_other_spin_eV": 0.1, "hole_mass_mₑ": 2.0, "hole_masses_by_direction_mₑ": {"in the ab plane": 1.5, "along c": 5.2}, "hole_density_of_states_mass_mₑ": 6.0, "effective_density_of_valence_states_at_300_K_per_cm3": 3.7e+20, "valence_top_at": "zone-boundary point k = (0, 0.5, 1)", "distance_to_the_next_valence_band_of_its_spin_eV": 0.05, "distance_to_the_valence_top_of_the_other_spin_eV": 0.01}, "structure": {"cell": {"a": 7.28, "c": 16.088}, "sites": [["Gd", "3a", 0, 0, 0], ["Sb", "6c", 0, 0, 0.3526], ["Sb", "9d", 0.5, 0, 0.5], ["O", "18h", 0.124, 0.876, 0.1313], ["O", "18h", 0.1322, 0.8678, 0.7138]], "relaxed_in": "r²SCAN", "starting_structure": "a guess, made by putting other elements into another crystal's structure, and relaxing or resizing it with learned potentials"}, "ground_state": {"method": "r²SCAN", "program": "dft", "energy_above_hull_meV_per_atom": 21, "magnetic_order": "ferromagnetic", "kind_of_order_is_decided_in_this_method": false}, "notes_on_the_results": {"notes": ["HSE06 puts the conduction bottom at zone-boundary point k = (0.5, 0, 0.5), so the electrons' masses may differ from these.", "The remaining notes are on the crystal's structure and ground state.", "The magnetic order is undecided, since the lowest states are too close to rank with confidence."], "on_the_method": {"known_error": "We have no test on magnets or on bands as narrow as its electrons', whose masses depend strongly on the functional, and whose real carriers often hop as small polarons."}}, "run_times": {"this_property": ["r²SCAN single point with band energies, 6 runs (18 atoms, 6×6×6 k-mesh, spin-polarised): from 13 s (bands at 196 k-points) to 59 s (bands at 320 k-points) on 16 vCPUs, summing to 2.5 min.", "BoltzTraP2, band interpolation and Boltzmann transport (18 atoms, 15 bands, 452 irreducible k-points): 8 s on 4 vCPUs (Intel Xeon).", "Together these used 41 vCPU-minutes."]}}